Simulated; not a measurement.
{"material": "Cmcm BaPd(010) on F-43m ZnSe(100)", "family": "metals on semiconductors and insulators", "design": {"substrate": "ZnSe", "film": "BaPd", "fit": 1}, "method": "One abrupt interface between two stoichiometric slabs in vacuum, at 0 K, with the film strained to the substrate. Indices are on the axes of each space group's standard setting. Each crystal was relaxed beforehand in r²SCAN+rVV10 in VASP. The learned potential PET-MAD ranked its faces and endings, and with D3 chose the arrangement, and but for magnetic metals and some other magnets set the film's thinning and inner displacements and each slab's far face, which DFT holds as they are. r²SCAN+rVV10 in our DFT code (PAW, 480 eV, dipole correction) relaxed up to 6 Å on each side of the interface, and the same atoms of each slab alone, for up to three pairs of endings. The values are those of the pair with the highest work of separation less the cost of its two cuts, which is the potential's less what the bare slabs gain in DFT. Band edges are those of the unstrained bulk crystals in HSE06, plus any spin–orbit shift from r²SCAN in VASP, lined up by the atoms' potentials in each slab's middle, and followed to the interface along any field there.", "check_against_measurements": {"summary": "The barriers were compared with published measurements on 249 pairs, whatever face was measured and with a pair's two barriers related by its measured gap, and were 0.45 eV off for electrons and 0.53 for holes (root mean square), with the largest misses on wide gaps. Their differences between two substrates under one metal beat predicting none, though for electrons only narrowly without the gaps of over 5 eV, but those between two metals on one substrate didn't: they were 0.44 eV off against 0.38, though 70% of those measured at 0.2 eV or more had the right sign. The works were compared with those of 62 pairs, mostly from liquid drops on ceramics or glass and then raised by 28% (the median by which the solid metals' calculated surface energies exceed their liquids' measured surface tensions), and were 0.76 J/m² too high on average, most of all on nitrides, SiC and diamond, and their differences were worse than predicting none (1.04 against 0.54 J/m²). The dipole is unchecked. Where two metals' barriers were calculated to differ by 0.65 eV or more, the measured difference was typically a third of that, so a ranking of metals is the calculation's, and may not hold in real contacts. The 25 electron barriers that were calculated at 0.6 eV or less, with 1.5 eV or more for holes, were 0.5 eV too low on average. About a fifth of the library was added after this comparison: most of its magnets, ordered alloys and semimetals, every crystal of over 24 atoms, and those with Pr, Nd or a noble gas. Eleven electron barriers with those metals, seven of them Cr's, were then 0.77 eV off, or 0.43 without Cr on BN, which was 2.2 eV too low. Three more were stopped unfinished.", "properties": {"electron barrier": {"bar": "missed, with an error in a change of substrate of 0.63 eV, against a bar of 0.40 and 1.31 for predicting no change", "least_change_taken_as_resolved": "0.65 eV"}, "hole barrier": {"bar": "missed, with an error in a change of substrate of 0.80 eV, against a bar of 0.40 and 1.71 for predicting no change", "least_change_taken_as_resolved": "0.8 eV"}}, "failed": {"a barrier's change between two metals on one substrate": "an error of 0.44 eV, against a bar of 0.40 and 0.38 for predicting no change", "work of separation": "an error in a change of 1.04 J/m², against a bar of 0.45 and 0.54 for predicting no change"}}, "known_limit": "Against measurements of liquid metals on crystals with a gap, this method's works of separation did worse than predicting no change. They are those of ideal, clean faces, and can be many times the measured ones, above all on diamond, SiC and nitrides. Our DFT code often warns that a k-mesh, which is shifted off Γ, lacks the crystal's symmetry. For 107 bulk crystals with that warning, the HSE06 gaps were within 0.1 eV of VASP's. Its effect on the slabs is untested.", "warnings": ["Nothing tests how far the two crystals would react in time, or whether this interface could be grown. Other faces, endings or oxygen contents can give very different values."], "caution": "Some of these results are doubtful; see the notes after them.", "substrate": {"formula": "ZnSe", "space_group": "F-43m", "lattice_lengths_A": [5.645, 5.645, 5.645], "face": "(100)", "cells_in_the_ending": 2, "outer_planes_before_relaxing": "Se, Zn₂ at 1.4 Å, Se₂ at 2.8 Å", "on_the_relaxed_bare_face": "each element's outermost atom lies at a depth of 0.0 Å for Se and 1.7 Å for Zn", "hse06_gap_eV": 2.34, "r2scan_rvv10_gap_without_spin_orbit_coupling_eV": 1.87, "spin_orbit_coupling_included": true, "bare_ionisation_energy_eV": 7.21, "bare_electron_affinity_eV": 4.87}, "film": {"formula": "BaPd", "space_group": "Cmcm", "lattice_lengths_A": [4.395, 11.812, 4.611], "face": "(010)", "cells_in_the_ending": 1, "outer_planes_before_relaxing": "Ba, Pd at 0.8 Å, Pd at 2.5 Å", "on_the_relaxed_bare_face": "each element's outermost atom lies at a depth of 0.0 Å for Ba and 1.0 Å for Pd", "note": "The lattice lengths are the unstrained crystal's, and the bare levels the strained film's.", "bare_work_function_eV": 2.15}, "fit": "8 cells of BaPd(010) on 10 of ZnSe(100), with [101] along [02-1], in 159.3 Å² and 204 atoms; the film is strained by +1.5% and −3.2% in the plane and +1.5% along its normal", "values": {"electron_barrier_eV": 0.56, "hole_barrier_eV": 1.78, "work_of_separation_J_per_m2": 1.27, "shortest_distance_across_A": 2.49, "interface_dipole_eV": -3.27}, "standard_errors": {}, "definitions": {"electron_barrier_eV": "The substrate's conduction edge less the Fermi level.", "hole_barrier_eV": "The Fermi level less the substrate's valence edge.", "work_of_separation_J_per_m2": "The energy to part the interface into two relaxed slabs, with the film still strained.", "shortest_distance_across_A": "The shortest distance between an atom of the substrate and one of the film.", "interface_dipole_eV": "How far joining raises the film's levels against the substrate's, from where a common vacuum level puts them."}, "search": ["the learned potential PET-MAD, with D3's dispersion, relaxed 32 placings of 2 pairs of endings, and has a work of separation of 1.34 J/m² for this one", "ZnSe(100) is made neutral by a partly filled outer plane, and ends, before relaxing and in 2 cells of its face, in Se, Zn₂ at 1.4 Å, Se₂ at 2.8 Å", "BaPd ends, before relaxing and in one cell of its face, in Ba, Pd at 0.8 Å, Pd at 2.5 Å"], "other_endings": [], "bonding": "shortest distance across 2.49 Å (Pd–Se, the film's atom first); contacts within 1.17 times their covalent radii and 0.7 Å of both atoms' shortest: Pd–Se 3.1 per nm² at 2.49–2.68 Å, Pd–Zn 1.3 per nm² at 2.53–2.56 Å, Ba–Se 5.6 per nm² at 3.16–3.85 Å, Ba–Zn 3.8 per nm² at 3.23–3.74 Å", "structure": {"cell_A": [[-3.991, 11.974, 0.0], [-11.974, -3.991, 0.0], [0.0, 0.0, 44.8]], "symbols": "Se Zn Zn Se Se Zn Zn Se Se Zn Zn Se Se Zn Zn Se Se Zn Zn Se Se Zn Zn Se Se Zn Zn Se Se Zn Zn Se Se Zn Zn Se Se Zn Zn Se Se Zn Zn Se Se Zn Zn Se Se Zn Zn Se Se Zn Zn Se Se Zn Zn Se Se Zn Zn Se Se Zn Zn Se Se Zn Zn Se Se Zn Zn Se Se Zn Zn Se Se Zn Zn Se Se Zn Zn Se Se Zn Zn Se Se Zn Zn Se Se Zn Zn Se Se Zn Zn Se Se Zn Zn Se Se Zn Zn Se Se Zn Zn Se Se Zn Zn Se Se Zn Zn Se Se Zn Zn Se Se Zn Zn Se Se Zn Zn Se Se Zn Zn Se Ba Pd Pd Ba Ba Pd Pd Ba Ba Pd Pd Ba Ba Pd Pd Ba Ba Pd Pd Ba Ba Pd Pd Ba Ba Pd Pd Ba Ba Pd Pd Ba Ba Pd Pd Ba Ba Pd Pd Ba Ba Pd Pd Ba Ba Pd Pd Ba Ba Pd Pd Ba Ba Pd Pd Ba Ba Pd Pd Ba Ba Pd Pd Ba", "substrate_atoms": 140, "positions_from_the_learned_potential_A": [[-7.99, 1.99, 6.97], [-11.98, 4.48, 8.7], [-7.98, 3.5, 8.69], [-5.99, 3.99, 10.02], [-9.98, 3.99, 10.01], [-5.97, 2.0, 11.44], [-6.01, 5.99, 11.45], [-7.98, 2.0, 12.85], [-7.98, 5.99, 12.85], [-11.97, 3.99, 14.26], [-7.98, 3.99, 14.26], [-5.99, 3.99, 15.67], [-9.98, 3.99, 15.67], [-9.98, 5.99, 17.08], [-9.98, 2.0, 17.08], [-7.98, 2.0, 18.5], [-7.98, 5.99, 18.5], [-11.97, 3.99, 19.91], [-7.98, 3.99, 19.91], [-6.0, 3.86, 21.29], [-9.98, 3.96, 21.33], [-10.08, 6.03, 22.58], [-9.84, 1.95, 22.73], [-7.92, 1.75, 24.3], [-8.0, 5.99, 23.89], [-6.86, -1.42, 26.57], [-8.27, 3.93, 25.0], [-9.54, 4.04, 27.05], [-11.98, 5.98, 6.97], [-11.98, -3.5, 8.7], [-11.97, 7.49, 8.69], [-9.98, 7.98, 10.02], [-13.97, 7.98, 10.01], [-9.96, 5.99, 11.44], [-6.01, -1.99, 11.45], [-11.97, 5.99, 12.85], [-7.98, -2.0, 12.85], [-0.0, -0.0, 14.26], [-11.97, 7.98, 14.26], [-9.98, 7.98, 15.67], [-13.97, 7.98, 15.67], [-9.98, -2.0, 17.08], [-13.97, 5.99, 17.08], [-11.97, 5.99, 18.5], [-7.98, -2.0, 18.5], [-0.0, -0.0, 19.91], [-11.97, 7.98, 19.91], [-9.99, 8.05, 21.32], [-13.96, 7.91, 21.4], [-9.93, -2.02, 22.74], [-14.02, 5.9, 22.83], [-11.92, 6.02, 24.21], [-7.95, -1.97, 24.27], [-11.16, 4.02, 25.22], [-12.91, 8.04, 25.38], [-1.04, -0.03, 27.36], [-11.98, -2.0, 6.97], [-3.99, 4.48, 8.7], [-11.97, -0.49, 8.69], [-9.98, 0.0, 10.02], [-2.0, 3.99, 10.01], [-9.96, -1.99, 11.44], [-10.0, 2.0, 11.45], [-11.97, -2.0, 12.85], [-11.97, 2.0, 12.85], [-3.99, 3.99, 14.26], [-11.97, 0.0, 14.26], [-9.98, -0.0, 15.67], [-2.0, 3.99, 15.67], [-2.0, 5.99, 17.08], [-2.0, 2.0, 17.08], [-11.97, -2.0, 18.5], [-11.97, 2.0, 18.5], [-3.99, 3.99, 19.91], [-11.97, 0.0, 19.91], [-9.97, -0.03, 21.33], [-1.99, 3.95, 21.35], [-13.9, 2.02, 22.59], [-2.05, 1.97, 22.8], [-11.96, -2.13, 24.12], [-11.95, 2.02, 24.14], [-15.29, 7.85, 25.62], [-11.5, -0.08, 25.17], [-3.19, 5.84, 27.1], [-4.0, 5.98, 6.97], [-7.99, 8.48, 8.7], [-3.99, 7.49, 8.69], [-13.98, 3.99, 10.02], [-5.99, 7.98, 10.01], [-13.95, 2.0, 11.44], [-13.99, 5.99, 11.45], [-3.99, 5.99, 12.85], [-3.99, 9.98, 12.85], [-7.98, 7.98, 14.26], [-3.99, 7.98, 14.26], [-13.97, 3.99, 15.67], [-5.99, 7.98, 15.67], [-5.99, 9.98, 17.08], [-5.99, 5.99, 17.08], [-3.99, 5.99, 18.5], [-3.99, 9.98, 18.5], [-7.98, 7.98, 19.91], [-3.99, 7.98, 19.91], [-13.95, 4.03, 21.29], [-6.0, 8.11, 21.31], [-6.03, 10.04, 22.89], [-6.09, 5.97, 22.35], [-4.11, 6.03, 23.72], [-4.0, 9.78, 24.35], [-3.76, 4.28, 25.23], [-4.51, 7.59, 25.48], [-6.53, 7.78, 27.01], [-7.99, 9.98, 6.97], [-7.99, 0.49, 8.7], [-3.99, -0.49, 8.69], [-2.0, 0.0, 10.02], [-5.99, 0.0, 10.01], [-5.97, 9.98, 11.44], [-2.02, 2.0, 11.45], [-7.98, 9.98, 12.85], [-3.99, 2.0, 12.85], [-7.98, 0.0, 14.26], [-3.99, 0.0, 14.26], [-2.0, -0.0, 15.67], [-5.99, 0.0, 15.67], [-5.99, 2.0, 17.08], [-5.99, -2.0, 17.08], [-7.98, 9.98, 18.5], [-3.99, 2.0, 18.5], [-7.98, 0.0, 19.91], [-3.99, 0.0, 19.91], [-2.0, -0.01, 21.39], [-5.97, 0.02, 21.37], [-5.94, 1.96, 22.86], [-5.98, -1.97, 22.8], [-8.05, 10.26, 24.32], [-3.95, 2.04, 24.48], [-7.7, 8.08, 24.98], [-5.34, 1.33, 26.69], [-11.11, -0.07, 27.47], [-3.11, 5.91, 37.83], [-4.1, 8.9, 36.85], [-14.08, 3.91, 35.28], [-5.1, 6.9, 34.46], [-14.05, 3.96, 31.91], [-5.11, 6.91, 31.21], [-3.2, 5.93, 29.64], [-6.14, 4.88, 28.37], [-1.11, -0.08, 37.83], [-2.11, 2.91, 36.85], [-12.09, -2.08, 35.28], [-3.1, 0.92, 34.46], [-12.12, -2.07, 31.98], [-3.29, 0.99, 30.98], [-1.07, -0.05, 29.91], [-3.86, -1.25, 28.18], [-5.1, 1.91, 37.83], [-6.1, 4.91, 36.85], [-4.11, 3.91, 35.28], [-7.1, 2.91, 34.46], [-4.14, 3.83, 31.82], [-6.96, 2.86, 30.99], [-5.15, 1.88, 29.11], [-8.25, 1.07, 28.32], [-9.09, 3.91, 37.83], [-10.09, 6.9, 36.85], [-8.1, 5.91, 35.28], [-11.09, 4.91, 34.46], [-8.09, 5.9, 31.87], [-11.11, 4.96, 31.12], [-9.06, 3.95, 29.69], [-12.24, 2.81, 28.47], [-7.1, 7.9, 37.83], [-4.1, -1.08, 36.85], [-6.1, 9.9, 35.28], [-9.09, 8.9, 34.46], [-6.12, 9.87, 31.88], [-9.2, 8.95, 30.86], [-7.09, 7.85, 29.62], [-10.16, 6.97, 28.3], [-7.1, -2.08, 37.83], [-8.09, 0.92, 36.85], [-6.1, -0.08, 35.28], [-9.09, -1.08, 34.46], [-6.06, -0.11, 31.67], [-8.82, -1.13, 30.97], [-7.01, -1.96, 28.97], [-10.05, -2.98, 28.5], [-11.09, -0.08, 37.83], [-12.09, 2.91, 36.85], [-10.09, 1.91, 35.28], [-13.08, 0.92, 34.46], [-10.04, 1.97, 31.94], [-13.23, 1.02, 31.28], [-11.12, -0.06, 30.08], [-2.15, 2.85, 28.27], [-13.09, 5.91, 37.83], [-10.09, -3.08, 36.85], [-12.09, 7.9, 35.28], [-15.08, 6.9, 34.46], [-12.01, 7.95, 31.81], [-14.92, 6.9, 31.21], [-13.03, 5.92, 29.51], [-3.9, 9.07, 28.44]], "relaxed_positions_A": [[-7.99, 1.99, 6.97], [-11.98, 4.48, 8.7], [-7.98, 3.5, 8.69], [-5.99, 3.99, 10.02], [-9.98, 3.99, 10.01], [-5.97, 2.0, 11.44], [-6.01, 5.99, 11.45], [-7.98, 2.0, 12.85], [-7.98, 5.99, 12.85], [-11.97, 3.99, 14.26], [-7.98, 3.99, 14.26], [-5.99, 3.99, 15.67], [-9.98, 3.99, 15.67], [-9.98, 5.99, 17.08], [-9.98, 2.0, 17.08], [-7.98, 2.0, 18.5], [-7.98, 5.99, 18.5], [-11.97, 3.99, 19.91], [-7.98, 3.99, 19.91], [-6.0, 3.87, 21.29], [-9.98, 3.97, 21.34], [-10.07, 6.06, 22.65], [-9.83, 1.98, 22.87], [-7.85, 1.72, 24.36], [-8.0, 5.98, 23.99], [-6.82, -1.34, 26.51], [-8.69, 3.83, 25.08], [-9.2, 4.01, 27.52], [-11.98, 5.98, 6.97], [-11.98, -3.5, 8.7], [-11.97, 7.49, 8.69], [-9.98, 7.98, 10.02], [-13.97, 7.98, 10.01], [-9.96, 5.99, 11.44], [-6.01, -1.99, 11.45], [-11.97, 5.99, 12.85], [-7.98, -2.0, 12.85], [0.0, 0.0, 14.26], [-11.97, 7.98, 14.26], [-9.98, 7.98, 15.67], [-13.97, 7.98, 15.67], [-9.98, -2.0, 17.08], [-13.97, 5.99, 17.08], [-11.97, 5.99, 18.5], [-7.98, -2.0, 18.5], [0.0, 0.0, 19.91], [-11.97, 7.98, 19.91], [-9.98, 8.06, 21.3], [-13.98, 7.95, 21.35], [-9.92, -1.98, 22.7], [-14.04, 5.94, 22.8], [-12.02, 6.11, 24.16], [-7.96, -1.89, 24.25], [-10.98, 4.02, 24.73], [-12.97, 8.12, 25.29], [-1.03, -0.03, 27.37], [-11.98, -2.0, 6.97], [-3.99, 4.48, 8.7], [-11.97, -0.49, 8.69], [-9.98, 0.0, 10.02], [-2.0, 3.99, 10.01], [-9.96, -1.99, 11.44], [-10.0, 2.0, 11.45], [-11.97, -2.0, 12.85], [-11.97, 2.0, 12.85], [-3.99, 3.99, 14.26], [-11.97, 0.0, 14.26], [-9.98, 0.0, 15.67], [-2.0, 3.99, 15.67], [-2.0, 5.99, 17.08], [-2.0, 2.0, 17.08], [-11.97, -2.0, 18.5], [-11.97, 2.0, 18.5], [-3.99, 3.99, 19.91], [-11.97, 0.0, 19.91], [-9.97, 0.03, 21.33], [-2.01, 3.91, 21.3], [-13.95, 1.98, 22.54], [-2.07, 1.96, 22.78], [-11.98, -2.18, 24.06], [-12.11, 1.92, 24.11], [-15.32, 7.84, 25.59], [-11.69, -0.14, 25.19], [-3.12, 5.86, 27.04], [-4.0, 5.98, 6.97], [-7.99, 8.48, 8.7], [-3.99, 7.49, 8.69], [-13.98, 3.99, 10.02], [-5.99, 7.98, 10.01], [-13.95, 2.0, 11.44], [-13.99, 5.99, 11.45], [-3.99, 5.99, 12.85], [-3.99, 9.98, 12.85], [-7.98, 7.98, 14.26], [-3.99, 7.98, 14.26], [-13.97, 3.99, 15.67], [-5.99, 7.98, 15.67], [-5.99, 9.98, 17.08], [-5.99, 5.99, 17.08], [-3.99, 5.99, 18.5], [-3.99, 9.98, 18.5], [-7.98, 7.98, 19.91], [-3.99, 7.98, 19.91], [-13.96, 4.03, 21.28], [-6.01, 8.11, 21.29], [-6.04, 10.03, 22.89], [-6.18, 5.98, 22.4], [-4.14, 6.05, 23.7], [-4.01, 9.78, 24.32], [-3.7, 4.29, 25.19], [-4.51, 7.59, 25.47], [-6.49, 7.84, 27.01], [-7.99, 9.98, 6.97], [-7.99, 0.49, 8.7], [-3.99, -0.49, 8.69], [-2.0, 0.0, 10.02], [-5.99, 0.0, 10.01], [-5.97, 9.98, 11.44], [-2.02, 2.0, 11.45], [-7.98, 9.98, 12.85], [-3.99, 2.0, 12.85], [-7.98, 0.0, 14.26], [-3.99, 0.0, 14.26], [-2.0, 0.0, 15.67], [-5.99, 0.0, 15.67], [-5.99, 2.0, 17.08], [-5.99, -2.0, 17.08], [-7.98, 9.98, 18.5], [-3.99, 2.0, 18.5], [-7.98, 0.0, 19.91], [-3.99, 0.0, 19.91], [-2.01, -0.02, 21.36], [-5.97, 0.04, 21.35], [-5.95, 1.99, 22.9], [-5.99, -1.95, 22.79], [-8.05, 10.29, 24.29], [-3.93, 2.05, 24.48], [-7.67, 8.09, 24.95], [-5.47, 1.11, 26.56], [-11.06, -0.09, 27.43], [-3.06, 5.92, 37.88], [-4.05, 8.91, 36.9], [-14.03, 3.92, 35.33], [-5.05, 6.92, 34.5], [-14.0, 3.96, 31.94], [-5.04, 6.95, 31.12], [-3.1, 5.9, 29.57], [-6.11, 4.87, 28.34], [-1.06, -0.07, 37.88], [-2.06, 2.93, 36.9], [-12.04, -2.06, 35.33], [-3.05, 0.93, 34.5], [-12.09, -2.07, 32.0], [-3.31, 1.02, 30.94], [-1.09, -0.04, 29.9], [-3.89, -1.24, 28.11], [-5.05, 1.93, 37.88], [-6.05, 4.92, 36.9], [-4.06, 3.92, 35.33], [-7.05, 2.92, 34.5], [-4.07, 3.89, 31.86], [-6.75, 2.77, 31.05], [-5.07, 1.86, 28.97], [-8.18, 1.02, 28.33], [-9.04, 3.92, 37.88], [-10.04, 6.92, 36.9], [-8.05, 5.92, 35.33], [-11.04, 4.92, 34.5], [-8.03, 5.98, 31.93], [-11.07, 4.95, 31.2], [-8.9, 3.9, 29.99], [-12.11, 2.89, 28.33], [-7.05, 7.91, 37.88], [-4.05, -1.07, 36.9], [-6.05, 9.91, 35.33], [-9.04, 8.91, 34.5], [-6.13, 9.89, 31.91], [-9.25, 8.97, 30.81], [-7.09, 7.92, 29.62], [-10.18, 6.94, 28.21], [-7.05, -2.06, 37.88], [-8.04, 0.93, 36.9], [-6.05, -0.07, 35.33], [-9.04, -1.07, 34.5], [-6.01, -0.09, 31.75], [-8.74, -1.19, 30.96], [-7.02, -2.05, 28.93], [-10.03, -3.01, 28.51], [-11.04, -0.07, 37.88], [-12.04, 2.93, 36.9], [-10.04, 1.93, 35.33], [-13.03, 0.93, 34.5], [-9.99, 1.94, 32.02], [-13.14, 0.99, 31.18], [-11.0, -0.09, 30.03], [-2.12, 2.86, 28.27], [-13.04, 5.92, 37.88], [-10.04, -3.06, 36.9], [-12.04, 7.91, 35.33], [-15.03, 6.92, 34.5], [-12.0, 7.89, 31.85], [-14.95, 6.89, 31.21], [-12.97, 5.91, 29.53], [-3.87, 9.07, 28.49]], "largest_force_eV_per_A": 0.073}, "notes_on_the_results": {"warnings": ["ZnSe's bare levels, and so the dipole, are those of its partly filled plane, and may be far from a real surface's. So may the line-up, where the crystals hardly bond.", "The joined cell has rearranged, moving an atom of Se in ZnSe by 5.1 Å, and another search could end elsewhere.", "The crystals have begun to react or mix, and the values include that. These atoms have lost at least half of their shortest bonds to their own crystal, and are bonded to the other: 2 Zn of ZnSe (from Se to Pd) and 3 Se of ZnSe (from Zn to Pd)."]}, "run_times": ["structure search with the learned potential PET-MAD and D3 (204 atoms): 798 s on 16 vCPUs (AMD EPYC).", "r²SCAN+rVV10 potentials and edges of a bulk crystal in our DFT code (2 atoms): 5 s on 16 vCPUs (Intel Xeon).", "HSE06 band edges of a bulk crystal in our DFT code (2 atoms): 6 s on 16 vCPUs (AMD EPYC).", "r²SCAN+rVV10 relaxation of a slab in our DFT code, 2 runs (140 to 204 atoms): 298 to 1,005 s each on 16 vCPUs (AMD EPYC).", "r²SCAN+rVV10 single point of a slab in our DFT code, 2 runs (140 to 204 atoms): 187 to 463 s each on 60 vCPUs (AMD EPYC).", "r²SCAN+rVV10 relaxation of a slab in our DFT code (64 atoms): 427 s on 16 vCPUs (Intel Xeon).", "r²SCAN+rVV10 single point of a slab in our DFT code (64 atoms): 411 s on 16 vCPUs (AMD EPYC)."]}